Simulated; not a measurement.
{"material": "P2₁/m ZrTe₃(10-1) on P-43m Cu₃TaS₄(110)", "family": "metals on semiconductors and insulators", "design": {"substrate": "Cu3TaS4", "film": "ZrTe3", "fit": 1}, "method": "One abrupt interface between two stoichiometric slabs in vacuum, at 0 K, with the film strained to the substrate. Indices are on the axes of each space group's standard setting. Each crystal was relaxed beforehand in r²SCAN+rVV10 in VASP. The learned potential PET-MAD ranked its faces and endings, and with D3 chose the arrangement, and but for magnetic metals and some other magnets set the film's thinning and inner displacements and each slab's far face, which DFT holds as they are. r²SCAN+rVV10 in our DFT code (PAW, 480 eV, dipole correction) relaxed up to 6 Å on each side of the interface, and the same atoms of each slab alone, for up to three pairs of endings. The values are those of the pair with the highest work of separation less the cost of its two cuts, which is the potential's less what the bare slabs gain in DFT. Band edges are those of the unstrained bulk crystals in HSE06, plus any spin–orbit shift from r²SCAN in VASP, lined up by the atoms' potentials in each slab's middle, and followed to the interface along any field there.", "check_against_measurements": {"summary": "The barriers were compared with published measurements on 249 pairs, whatever face was measured and with a pair's two barriers related by its measured gap, and were 0.45 eV off for electrons and 0.53 for holes (root mean square), with the largest misses on wide gaps. Their differences between two substrates under one metal beat predicting none, though for electrons only narrowly without the gaps of over 5 eV, but those between two metals on one substrate didn't: they were 0.44 eV off against 0.38, though 70% of those measured at 0.2 eV or more had the right sign. The works were compared with those of 62 pairs, mostly from liquid drops on ceramics or glass and then raised by 28% (the median by which the solid metals' calculated surface energies exceed their liquids' measured surface tensions), and were 0.76 J/m² too high on average, most of all on nitrides, SiC and diamond, and their differences were worse than predicting none (1.04 against 0.54 J/m²). The dipole is unchecked. Where two metals' barriers were calculated to differ by 0.65 eV or more, the measured difference was typically a third of that, so a ranking of metals is the calculation's, and may not hold in real contacts. The 25 electron barriers that were calculated at 0.6 eV or less, with 1.5 eV or more for holes, were 0.5 eV too low on average. About a fifth of the library was added after this comparison: most of its magnets, ordered alloys and semimetals, every crystal of over 24 atoms, and those with Pr, Nd or a noble gas. Eleven electron barriers with those metals, seven of them Cr's, were then 0.77 eV off, or 0.43 without Cr on BN, which was 2.2 eV too low. Three more were stopped unfinished.", "properties": {"electron barrier": {"bar": "missed, with an error in a change of substrate of 0.63 eV, against a bar of 0.40 and 1.31 for predicting no change", "least_change_taken_as_resolved": "0.65 eV"}, "hole barrier": {"bar": "missed, with an error in a change of substrate of 0.80 eV, against a bar of 0.40 and 1.71 for predicting no change", "least_change_taken_as_resolved": "0.8 eV"}}, "failed": {"a barrier's change between two metals on one substrate": "an error of 0.44 eV, against a bar of 0.40 and 0.38 for predicting no change", "work of separation": "an error in a change of 1.04 J/m², against a bar of 0.45 and 0.54 for predicting no change"}}, "known_limit": "An outer plane is only partly filled on Cu₃TaS₄(110) (which keeps CuS of a plane of Cu₂S₂). Such a face's bare levels may be far from a real surface's, and so may the line-up where the crystals hardly bond. Against measurements of liquid metals on crystals with a gap, this method's works of separation did worse than predicting no change. They are those of ideal, clean faces, and can be many times the measured ones, above all on diamond, SiC and nitrides.", "warnings": ["Nothing tests whether the two crystals would react, or whether this interface could be grown. Other faces, endings or oxygen contents can give very different values."], "substrate": {"formula": "Cu3TaS4", "space_group": "P-43m", "lattice_lengths_A": [5.448, 5.448, 5.448], "face": "(110)", "cells_in_the_ending": 1, "outer_planes_before_relaxing": "CuS, CuTaS₂ at 1.9 Å", "hse06_gap_eV": 2.85, "r2scan_rvv10_gap_without_spin_orbit_coupling_eV": 2.06, "spin_orbit_coupling_included": true, "bare_ionisation_energy_eV": 5.61, "bare_electron_affinity_eV": 2.76}, "film": {"formula": "ZrTe3", "space_group": "P2_1/m", "lattice_lengths_A": [5.916, 3.972, 10.22], "face": "(10-1)", "cells_in_the_ending": 1, "outer_planes_before_relaxing": "Te₃, Zr at 0.9 Å, Zr at 2.2 Å, Te₃ at 2.9 Å", "note": "The lattice lengths are the unstrained crystal's, and the bare levels the strained film's.", "bare_work_function_eV": 4.63}, "fit": "2 cells of ZrTe₃(10-1) on 2 of Cu₃TaS₄(110), with [010] along [1-10], in 84.0 Å² and 128 atoms; the film is strained by −1.8% and −3.0% in the plane and +1.1% along its normal", "values": {"electron_barrier_eV": 2.21, "hole_barrier_eV": 0.64, "work_of_separation_J_per_m2": 0.61, "shortest_distance_across_A": 2.51, "interface_dipole_eV": -0.34}, "standard_errors": {}, "definitions": {"electron_barrier_eV": "The substrate's conduction edge less the Fermi level.", "hole_barrier_eV": "The Fermi level less the substrate's valence edge.", "work_of_separation_J_per_m2": "The energy to part the interface into two relaxed slabs, with the film still strained.", "shortest_distance_across_A": "The shortest distance between an atom of the substrate and one of the film.", "interface_dipole_eV": "How far joining raises the film's levels against the substrate's, from where a common vacuum level puts them."}, "search": ["the learned potential PET-MAD, with D3's dispersion, relaxed 32 placings, and has a work of separation of 0.61 J/m² for this one", "Cu₃TaS₄ ends, before relaxing and in one cell of its face, in CuS, CuTaS₂ at 1.9 Å", "ZrTe₃ ends, before relaxing and in one cell of its face, in Te₃, Zr at 0.9 Å, Zr at 2.2 Å, Te₃ at 2.9 Å"], "other_endings": [], "bonding": "shortest distance across 2.51 Å (Te–Cu, the film's atom first); contacts within 1.17 times their covalent radii and 0.7 Å of both atoms' shortest: Te–Cu 2.4 per nm² at 2.51–2.53 Å", "structure": {"cell_A": [[0.0, 7.705, 0.0], [-10.896, 0.0, 0.0], [0.0, 0.0, 50.4]], "symbols": "Cu S Cu Ta S S S Cu Cu S Cu Ta S S S Cu Cu S Cu Ta S S S Cu Cu S Cu Ta S S S Cu Cu S Cu Ta S S S Cu Cu S Cu Ta S S S Cu Cu S Cu Ta S S S Cu Cu S Cu Ta S S S Cu Cu S Cu Ta S S S Cu Cu S Cu Ta S S S Cu Te Te Te Zr Zr Te Te Te Te Te Te Zr Zr Te Te Te Te Te Te Zr Zr Te Te Te Te Te Te Zr Zr Te Te Te Te Te Te Zr Zr Te Te Te Te Te Te Zr Zr Te Te Te", "substrate_atoms": 80, "positions_from_the_learned_potential_A": [[-2.48, 6.0, 7.9], [-1.28, 4.21, 7.45], [-5.43, 3.92, 9.36], [-2.71, 3.85, 9.26], [-4.05, 5.8, 9.45], [-4.08, 2.04, 9.3], [-1.41, 3.8, 11.18], [-2.8, 1.92, 11.22], [-2.67, 5.72, 11.3], [-1.39, 7.7, 11.3], [-5.45, 0.0, 13.18], [-2.72, 0.0, 13.18], [-4.06, 1.89, 13.18], [-4.06, 5.82, 13.18], [-1.39, 0.0, 15.06], [-2.72, 5.78, 15.1], [-2.72, 1.93, 15.1], [-1.39, 3.85, 15.14], [-5.45, 3.85, 17.03], [-2.72, 3.85, 17.03], [-4.06, 5.74, 17.03], [-4.06, 1.97, 17.03], [-1.39, 3.85, 18.91], [-2.72, 1.93, 18.95], [-2.72, 5.78, 18.95], [-1.39, 0.0, 18.99], [-5.45, 0.0, 20.88], [-2.72, 0.0, 20.88], [-4.06, 1.89, 20.88], [-4.06, 5.82, 20.88], [-1.4, 0.02, 22.76], [-2.7, 5.78, 22.82], [-2.81, 1.9, 22.81], [-1.45, 3.81, 22.78], [-5.37, 4.01, 24.68], [-2.66, 3.79, 24.76], [-3.85, 5.8, 24.84], [-4.11, 2.05, 24.71], [-1.11, 3.83, 26.46], [-2.31, 5.76, 26.5], [-7.93, 6.0, 7.9], [-6.72, 4.21, 7.45], [-10.88, 3.92, 9.36], [-8.16, 3.85, 9.26], [-9.49, 5.8, 9.45], [-9.53, 2.04, 9.3], [-6.86, 3.8, 11.18], [-8.24, 1.92, 11.22], [-8.12, 5.72, 11.3], [-6.84, 7.7, 11.3], [0.0, 0.0, 13.18], [-8.17, 0.0, 13.18], [-9.51, 1.89, 13.18], [-9.51, 5.82, 13.18], [-6.84, 0.0, 15.06], [-8.17, 5.78, 15.1], [-8.17, 1.93, 15.1], [-6.84, 3.85, 15.14], [0.0, 3.85, 17.03], [-8.17, 3.85, 17.03], [-9.51, 5.74, 17.03], [-9.51, 1.97, 17.03], [-6.84, 3.85, 18.91], [-8.17, 1.93, 18.95], [-8.17, 5.78, 18.95], [-6.84, 0.0, 18.99], [0.0, 0.0, 20.88], [-8.17, 0.0, 20.88], [-9.51, 1.89, 20.88], [-9.51, 5.82, 20.88], [-6.84, 0.01, 22.75], [-8.18, 5.78, 22.81], [-8.14, 1.97, 22.77], [-6.82, 3.91, 22.86], [-10.81, 3.77, 24.45], [-8.12, 3.85, 24.77], [-9.51, 5.72, 24.72], [-9.41, 1.97, 24.68], [-6.71, 4.13, 26.56], [-8.39, 5.69, 26.71], [-4.07, 4.96, 42.95], [-7.11, 3.03, 42.67], [-0.2, 4.96, 42.86], [-2.18, 3.04, 41.87], [-6.17, 4.96, 40.67], [-8.33, 3.03, 40.15], [-0.87, 4.96, 40.1], [-4.19, 3.03, 39.68], [-6.35, 4.96, 37.52], [-9.56, 3.01, 37.25], [-2.23, 4.98, 37.23], [-4.32, 3.04, 36.6], [-8.56, 4.96, 35.26], [-10.66, 3.02, 34.63], [-3.32, 4.97, 34.61], [-6.53, 3.04, 34.34], [-8.69, 4.95, 32.15], [-1.2, 3.01, 31.84], [-4.59, 4.98, 31.8], [-6.69, 3.03, 31.16], [-10.86, 4.98, 30.04], [-1.91, 3.05, 29.07], [-5.55, 4.94, 29.23], [-8.94, 3.03, 29.04], [-4.07, 1.11, 42.95], [-7.11, 6.88, 42.67], [-0.2, 1.11, 42.86], [-2.18, 6.89, 41.87], [-6.17, 1.11, 40.67], [-8.33, 6.88, 40.15], [-0.87, 1.11, 40.1], [-4.19, 6.89, 39.68], [-6.35, 1.11, 37.52], [-9.56, 6.86, 37.25], [-2.23, 1.12, 37.23], [-4.32, 6.89, 36.6], [-8.56, 1.1, 35.26], [-10.66, 6.87, 34.63], [-3.32, 1.12, 34.61], [-6.53, 6.89, 34.34], [-8.69, 1.1, 32.13], [-1.02, 6.88, 31.93], [-4.54, 1.1, 31.63], [-6.7, 6.88, 31.15], [-10.85, 1.1, 29.99], [-1.7, 6.93, 28.63], [-5.8, 1.11, 29.13], [-8.82, 6.87, 28.92]], "relaxed_positions_A": [[-2.48, 6.0, 7.9], [-1.28, 4.21, 7.45], [-5.43, 3.92, 9.36], [-2.71, 3.85, 9.26], [-4.05, 5.8, 9.45], [-4.08, 2.04, 9.3], [-1.41, 3.8, 11.18], [-2.8, 1.92, 11.22], [-2.67, 5.72, 11.3], [-1.39, 7.7, 11.3], [-5.45, 0.0, 13.18], [-2.72, 0.0, 13.18], [-4.06, 1.89, 13.18], [-4.06, 5.82, 13.18], [-1.39, 0.0, 15.06], [-2.72, 5.78, 15.1], [-2.72, 1.93, 15.1], [-1.39, 3.85, 15.14], [-5.45, 3.85, 17.03], [-2.72, 3.85, 17.03], [-4.06, 5.74, 17.03], [-4.06, 1.97, 17.03], [-1.39, 3.85, 18.91], [-2.72, 1.93, 18.95], [-2.72, 5.78, 18.95], [-1.39, 0.0, 18.99], [-5.45, 0.0, 20.88], [-2.72, 0.0, 20.88], [-4.06, 1.89, 20.88], [-4.06, 5.82, 20.88], [-1.39, 0.01, 22.76], [-2.69, 5.77, 22.81], [-2.8, 1.92, 22.82], [-1.43, 3.82, 22.79], [-5.38, 4.01, 24.69], [-2.66, 3.82, 24.75], [-3.88, 5.81, 24.82], [-4.09, 2.05, 24.72], [-1.14, 3.9, 26.49], [-2.39, 5.81, 26.53], [-7.93, 6.0, 7.9], [-6.72, 4.21, 7.45], [-10.88, 3.92, 9.36], [-8.16, 3.85, 9.26], [-9.49, 5.8, 9.45], [-9.53, 2.04, 9.3], [-6.86, 3.8, 11.18], [-8.24, 1.92, 11.22], [-8.12, 5.72, 11.3], [-6.84, 7.7, 11.3], [0.0, 0.0, 13.18], [-8.17, 0.0, 13.18], [-9.51, 1.89, 13.18], [-9.51, 5.82, 13.18], [-6.84, 0.0, 15.06], [-8.17, 5.78, 15.1], [-8.17, 1.93, 15.1], [-6.84, 3.85, 15.14], [0.0, 3.85, 17.03], [-8.17, 3.85, 17.03], [-9.51, 5.74, 17.03], [-9.51, 1.97, 17.03], [-6.84, 3.85, 18.91], [-8.17, 1.93, 18.95], [-8.17, 5.78, 18.95], [-6.84, 0.0, 18.99], [0.0, 0.0, 20.88], [-8.17, 0.0, 20.88], [-9.51, 1.89, 20.88], [-9.51, 5.82, 20.88], [-6.83, 0.01, 22.76], [-8.16, 5.79, 22.81], [-8.13, 1.97, 22.77], [-6.81, 3.91, 22.84], [-10.82, 3.78, 24.51], [-8.12, 3.86, 24.75], [-9.51, 5.73, 24.72], [-9.42, 1.98, 24.68], [-6.74, 4.1, 26.56], [-8.37, 5.72, 26.71], [-4.08, 4.95, 42.99], [-7.13, 3.02, 42.71], [-0.21, 4.95, 42.9], [-2.2, 3.02, 41.91], [-6.19, 4.95, 40.71], [-8.34, 3.02, 40.19], [-0.88, 4.95, 40.13], [-4.2, 3.02, 39.72], [-6.36, 4.95, 37.56], [-9.58, 3.0, 37.29], [-2.24, 4.96, 37.27], [-4.34, 3.03, 36.64], [-8.57, 4.94, 35.3], [-10.67, 3.01, 34.67], [-3.33, 4.96, 34.65], [-6.55, 3.03, 34.38], [-8.7, 4.93, 32.18], [-1.18, 2.98, 31.84], [-4.6, 4.95, 31.79], [-6.72, 3.01, 31.18], [-10.84, 4.94, 30.02], [-1.94, 3.03, 29.11], [-5.57, 4.93, 29.22], [-8.94, 2.99, 29.01], [-4.08, 1.1, 42.99], [-7.13, 6.87, 42.71], [-0.21, 1.1, 42.9], [-2.2, 6.88, 41.91], [-6.19, 1.09, 40.71], [-8.34, 6.87, 40.19], [-0.88, 1.1, 40.13], [-4.2, 6.87, 39.72], [-6.36, 1.09, 37.56], [-9.58, 6.85, 37.29], [-2.24, 1.11, 37.27], [-4.34, 6.88, 36.64], [-8.57, 1.09, 35.3], [-10.67, 6.86, 34.67], [-3.33, 1.11, 34.65], [-6.55, 6.88, 34.38], [-8.7, 1.08, 32.17], [-1.04, 6.85, 31.92], [-4.57, 1.08, 31.67], [-6.71, 6.86, 31.18], [-10.84, 1.07, 29.99], [-1.74, 6.89, 28.7], [-5.75, 1.09, 29.17], [-8.82, 6.84, 28.93]], "largest_force_eV_per_A": 0.032}, "run_times": ["structure search with the learned potential PET-MAD and D3 (128 atoms): 235 s on 16 vCPUs (AMD EPYC).", "r²SCAN+rVV10 potentials and edges of a bulk crystal in our DFT code (8 atoms): 9 s on 16 vCPUs (AMD EPYC).", "HSE06 band edges of a bulk crystal in our DFT code (8 atoms): 15 s on 16 vCPUs (AMD EPYC).", "r²SCAN+rVV10 relaxation of a slab in our DFT code, 3 runs (48 to 128 atoms): 80 to 442 s each on 16 vCPUs (AMD EPYC, Intel Xeon).", "r²SCAN+rVV10 single point of a slab in our DFT code, 3 runs (48 to 128 atoms): 57 to 328 s each on 16 vCPUs (AMD EPYC, Intel Xeon)."]}